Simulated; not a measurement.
{"property": "local vibrational modes of a defect", "host": "4H-SiC", "formula": "SiC", "defect": "Al on a site of Si paired with an interstitial O", "symbol": "Al_Si–O_i", "charge": "0", "space_group_of_the_host": "P6_3mc", "series": ["Local modes of an interstitial O paired with another defect, in 4H-SiC", "Local modes of Al_Si–O_i in 4H-SiC, by charge", "Local modes of Al_Si–O_i(0) across hosts"], "method": "Every value is calculated by DFT, and not measured, in the plane-wave PAW program VASP 6.6.1, and is in the meta-GGA r²SCAN unless it's under another method's name. The cell has 96 sites, on the lattice of r²SCAN in our DFT code, with one mean-value k-point, a cutoff of 500 eV and the PAW files Al, C_GW_new, O_GW_new and Si. Each run began with a rough one in PBEsol. The form and spin that it starts from were the lowest at this charge in HSE06, in a search of many sites, shapes and spins in our DFT code, on an earlier build, in which this charge is stable for some Fermi levels. That leaves out states whose carrier spreads into the host's bands. Such a search misses a lower form in about 4% of cases. r²SCAN relaxed that start, and moved the light atom (O#1) by ±0.02 Å along three axes. The other force constants began as the perfect supercell's in r²SCAN, with guessed springs for new bonds. Those that a local mode needs were then calculated, by further moves along it, until at least 95% of it lay along calculated moves. That analysis is by our own code. To compare methods, the screened hybrid HSE06 and the GGAs PBEsol and RPBE were each set to relax the defect in that cell, and to move it there along the highest of those modes, up to three (only the highest of a degenerate set), allowing for a small change in their shape. All keep that one lattice. Each method's own would change its values. There is no dispersion term, spin–orbit coupling, temperature or zero-point expansion of the lattice.", "lab_check": "For modes of heavier atoms, r²SCAN passed a check against 45 measured lines in semiconductors, with none in an oxide. It found no mode for one. Its harmonic values of the rest were 2.0% off on average and 9% at worst, and its changes between defects in one host were 8% off, with the right sign in 269 of the 270 that were over 3%. HSE06 was about 2% off, and PBEsol and RPBE 3 to 4% too low. Over both H and heavier atoms, 45 isotope shifts were 4.6% off. Most of the measured lines were read in abstracts, reviews and tables, and no mode in a gap of the host's bands was among them.", "known_error": "In 95 defects in oxides, nitrides and other crystals with wide gaps, a cell of about twice this size changed local modes by 0.5% on average and 2.6% at most, but for one that relaxed otherwise. A 2×2×2 k-mesh changed those of about 120 defects by 0.2% on average and 3% at most. Harder PAW files at 950 eV changed 115 defects' modes by 0.5% on average and 7% at most. Moving every atom changed three defects' by at most 0.2%. A mode near a band's edge can count as local in one cell and not in another, and one can be missed if it's weakly localised, above all in a gap, or if it lies mostly on a displaced neighbour. Under 1,000 cm⁻¹ HSE06's values, which come from its forces, are now and then rough. ", "definitions": "A local mode here lies outside the perfect crystal's phonon bands (over 1% above their top, or in a gap and 2.5% clear of them), and has at least 30% of its kinetic energy on the light atoms and their neighbours. The defect's other atoms may have modes of their own, which are given apart, and only where they were calculated and lie over 2% above the bands. The point group is that of the atoms within about 3 Å of the defect, to 0.05 Å. Modes that it makes degenerate are given as one, at their mean, since the cell's shape and its k-points can split them, and can lower the point group too. Wavenumbers are harmonic unless they're called anharmonic, and are for each element's commonest isotope. Whether a mode shows in infrared absorption or Raman scattering isn't calculated. A light atom's force constants and own wavenumbers are with every other atom held, along its three principal axes, and aren't lines of a spectrum. Its quartiles are those of the wavenumbers among which its kinetic energy along that axis is shared once all atoms move. Inside the host's bands these are rough, since they rest mostly on the perfect crystal's force constants, and are no sharp lines. A small v is a vacancy.", "structure_in_r²SCAN": {"shape": "One Al lies on a 4-fold site of Si, with 1 O at 1.85 Å and 4 C at 1.93 to 2.36 Å. One O lies 0.85 Å from a 4-fold site of C, with 1 C at 1.38 Å, 1 Si at 1.66 Å and 1 Al at 1.85 Å. Those two atoms are 1.85 Å apart. Of the host's other atoms, these have drawn apart: Si–C from 1.90 to 2.63 Å.", "point_group": "Cs", "atoms_Å": {"O#1": "0.000 0.000 0.000", "C#2": "-0.002 -0.959 0.986", "Si#3": "-0.001 -0.475 -1.595", "Al#4": "-0.001 1.389 1.224", "Si#5": "1.660 -1.590 1.359", "Si#6": "-1.661 -1.591 1.359"}, "largest_force_left_eV/Å": 0.004}, "electrons_in_r²SCAN": {"net_spin_μB": 1, "moments_in_the_atoms'_spheres_μB": {"O#1": 0.07, "C#2": 0.41}, "least_gap_within_one_spin_at_the_k_point_eV": 1.93, "energies_of_other_net_spins_above_it_unrelaxed_eV": {"3 μB": 2.98}}, "top_of_the_host's_phonon_bands_in_r²SCAN": "956 cm⁻¹, from the force constants of a perfect cell of 160 sites. Those lack the long-range field of the longest longitudinal optical waves, which may lie higher, or in a gap. Without that field a gap among the optical bands can also close, and a mode in it then isn't listed.", "local_modes": [{"r²SCAN_wavenumber_cm⁻¹": 1238, "degeneracy": 1, "lies": "29% above the host's phonon bands", "motion": "It mainly stretches C#2–O#1.", "shares_of_its_kinetic_energy": {"C#2": 0.54, "O#1": 0.43}, "moves_for_a_longest_of_1": {"O#1": "0.00 0.43 -0.65", "C#2": "-0.01 -0.72 0.69", "Si#5": "-0.05 0.01 0.00", "Si#6": "0.06 0.01 0.00"}, "changes_of_bonds_with_those_moves": {"O#1–C#2": 1.76, "O#1–Si#3": -0.54, "O#1–Al#4": 0.14}, "direction_of_O#1's_move": "34° from the c axis", "isotopes_in_r²SCAN": [{"change": "¹⁸O in place of ¹⁶O at O#1", "wavenumber_cm⁻¹": 1209, "shift_cm⁻¹": -29.7}, {"change": "¹³C in place of ¹²C at C#2", "wavenumber_cm⁻¹": 1212, "shift_cm⁻¹": -25.7}], "by_method_cm⁻¹": {"r²SCAN": 1238, "HSE06": 1288, "PBEsol": 1226, "RPBE": 1212}, "methods'_range_as_%_of_their_mean": 6.2}, {"r²SCAN_wavenumber_cm⁻¹": 1010, "degeneracy": 1, "lies": "6% above the host's phonon bands, but so near them that the longest longitudinal optical waves, which the cell lacks, may reach it", "motion": "It's mostly a motion of other atoms, with under a tenth of its kinetic energy on O#1.", "shares_of_its_kinetic_energy": {"C#2": 0.76, "Si#6": 0.1, "Si#5": 0.1}, "moves_for_a_longest_of_1": {"C#2": "1.00 0.00 0.00", "Si#5": "-0.23 0.04 -0.02", "Si#6": "-0.23 -0.04 0.02"}, "isotopes_in_r²SCAN": [{"change": "¹³C in place of ¹²C at C#2", "wavenumber_cm⁻¹": 980, "shift_cm⁻¹": -29.4}], "by_method_cm⁻¹": {"r²SCAN": 1010, "HSE06": 1014, "PBEsol": 983, "RPBE": 992}, "methods'_range_as_%_of_their_mean": 3.1}], "light_atoms_in_r²SCAN": [{"atom": "O#1", "neighbours_Å": {"C#2": 1.376, "Si#3": 1.665, "Al#4": 1.851}, "principal_axes": [{"axis": "0.00 -0.41 0.91", "force_constant_eV/Å²": 49.8, "own_wavenumber_cm⁻¹": 920, "quartiles_cm⁻¹": [530, 830, 1240]}, {"axis": "0.00 0.91 0.41", "force_constant_eV/Å²": 25.2, "own_wavenumber_cm⁻¹": 654, "quartiles_cm⁻¹": [420, 620, 830]}, {"axis": "1.00 0.00 0.00", "force_constant_eV/Å²": 5.33, "own_wavenumber_cm⁻¹": 301, "quartiles_cm⁻¹": [220, 220, 350]}]}], "bonds_by_method_Å": {"O#1–C#2": {"r²SCAN": 1.376, "HSE06": 1.364, "PBEsol": 1.373, "RPBE": 1.381}}, "host_crystal": {"primitive_cell_Å": ["3.0779 0.0000 0.0000", "-1.5390 2.6655 0.0000", "0.0000 0.0000 10.0772"], "supercell_matrices": {"96 sites": [[4, 2, 0], [-2, 2, 0], [1, 2, 1]]}}, "run_times": ["r²SCAN relaxation, force constants and local modes, in VASP, in the small cell (97 atoms): 1,929 s on 16 vCPUs (AMD EPYC).", "HSE06 relaxation and displacements, in VASP, in the small cell (97 atoms): 2,069 s on 32 vCPUs (AMD EPYC).", "PBEsol relaxation and displacements, in VASP, in the small cell (97 atoms): 395 s on 16 vCPUs (AMD EPYC).", "RPBE relaxation and displacements, in VASP, in the small cell (97 atoms): 431 s on 16 vCPUs (Intel Xeon).", "r²SCAN single point at another spin, in VASP, in the small cell (97 atoms): 136 s on 16 vCPUs (Intel Xeon)."]}